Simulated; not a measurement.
{"material": "P-3m1 HfSe₂(0001) on Pc Ag₂ZnSiS₄(010)", "family": "junctions of semiconductors and insulators", "design": {"substrate": "Ag2ZnSiS4", "film": "HfSe2", "fit": 1}, "method": "One abrupt interface between two stoichiometric slabs in vacuum, at 0 K, with the film strained to the substrate. Indices are on the axes of each space group's standard setting. Each crystal was relaxed beforehand in r²SCAN+rVV10 in VASP. The learned potential PET-MAD ranked its faces and endings, and with D3 chose the arrangement, and but for magnetic metals and some other magnets set the film's thinning and inner displacements and each slab's far face, which DFT holds as they are. r²SCAN+rVV10 in our DFT code (PAW, 480 eV, dipole correction) relaxed up to 6 Å on each side of the interface, and the same atoms of each slab alone, for up to three pairs of endings. The values are those of the pair with the highest work of separation less the cost of its two cuts, which is the potential's less what the bare slabs gain in DFT. Band edges are those of the unstrained bulk crystals in HSE06, plus any spin–orbit shift from r²SCAN in VASP, lined up by the atoms' potentials in each slab's middle, and followed to the interface along any field there.", "check_against_measurements": {"summary": "The valence offsets were compared with published measurements on 103 pairs, whatever face was measured, and the conduction offsets on 40, many of them derived from measured gaps. They were 0.91 and 0.93 eV off (root mean square). Half of the valence offsets were within 0.38 eV, but 19 missed by over 1 eV, and the worst by 3.9 eV. Sorted afterwards, those with a face that is said to be made neutral by a partly filled plane, or with a warning of a field, did no better than predicting no change, and those with a gap of over 6 eV were about 1.2 eV off. The work and the dipole are unchecked. About a fifth of the library was added after this comparison: most of its magnets, ordered alloys and semimetals, every crystal of over 24 atoms, and those with Pr, Nd or a noble gas.", "properties": {"valence offset": {"bar": "missed, with a mean error in a change of 0.92 eV, against a bar of 0.35 and 1.76 for predicting no change", "least_change_taken_as_resolved": "0.95 eV"}, "conduction offset": {"bar": "missed, with a mean error in a change of 0.70 eV, against a bar of 0.35 and 1.42 for predicting no change", "least_change_taken_as_resolved": "0.95 eV"}}}, "warnings": ["Nothing tests how far the two crystals would react in time, or whether this interface could be grown. Other faces, endings or oxygen contents can give very different values."], "substrate": {"formula": "Ag2ZnSiS4", "space_group": "Pc", "lattice_lengths_A": [6.402, 6.529, 10.095], "face": "(010)", "cells_in_the_ending": 1, "outer_planes_before_relaxing": "AgZnS₂, SiS at 1.0 Å, AgS at 1.3 Å", "on_the_relaxed_bare_face": "each element's outermost atom lies at a depth of 0.0 Å for S, 0.9 Å for Ag, 1.1 Å for Zn and 1.1 Å for Si", "hse06_gap_eV": 2.98, "r2scan_rvv10_gap_without_spin_orbit_coupling_eV": 2.24, "spin_orbit_coupling_included": true, "bare_ionisation_energy_eV": 6.68, "bare_electron_affinity_eV": 3.7}, "film": {"formula": "HfSe2", "space_group": "P-3m1", "lattice_lengths_A": [3.755, 3.755, 6.19], "face": "(0001)", "cells_in_the_ending": 1, "outer_planes_before_relaxing": "Se, Hf at 1.6 Å", "on_the_relaxed_bare_face": "each element's outermost atom lies at a depth of 0.0 Å for Se and 1.5 Å for Hf", "note": "The lattice lengths are the unstrained crystal's, and the bare levels the strained film's.", "hse06_gap_eV": 1.0, "r2scan_rvv10_gap_without_spin_orbit_coupling_eV": 0.78, "spin_orbit_coupling_included": true, "bare_ionisation_energy_eV": 5.94, "bare_electron_affinity_eV": 4.94}, "fit": "4 cells of HfSe₂(0001) on 1 of Ag₂ZnSiS₄(010), with [1-100] along [100], in 50.3 Å² and 96 atoms; the film is strained by +4.7% and −1.6% in the plane and −1.0% along its normal", "values": {"valence_offset_eV": 0.34, "conduction_offset_eV": -1.64, "work_of_separation_J_per_m2": 0.3, "shortest_distance_across_A": 2.98, "interface_dipole_eV": -0.4, "alignment": "straddling (type I), with the lower conduction edge in HfSe₂ and the higher valence edge in HfSe₂"}, "standard_errors": {}, "definitions": {"valence_offset_eV": "The film's valence edge less the substrate's.", "conduction_offset_eV": "The film's conduction edge less the substrate's.", "work_of_separation_J_per_m2": "The energy to part the interface into two relaxed slabs, with the film still strained.", "shortest_distance_across_A": "The shortest distance between an atom of the substrate and one of the film.", "interface_dipole_eV": "How far joining raises the film's levels against the substrate's, from where a common vacuum level puts them."}, "search": ["the learned potential PET-MAD, with D3's dispersion, relaxed 32 placings, and has a work of separation of 0.30 J/m² for this one", "Ag₂ZnSiS₄ ends, before relaxing and in one cell of its face, in AgZnS₂, SiS at 1.0 Å, AgS at 1.3 Å", "HfSe₂ ends, before relaxing and in one cell of its face, in Se, Hf at 1.6 Å"], "other_endings": [], "bonding": "shortest distance across 2.98 Å (Se–Ag, the film's atom first); contacts within 1.17 times their covalent radii and 0.7 Å of both atoms' shortest: Se–Ag 2.0 per nm² at 2.98 Å", "structure": {"cell_A": [[6.402, 0.0, 0.0], [-0.065, 7.858, 0.0], [0.0, 0.0, 56.0]], "symbols": "S Ag S Zn S Si Ag S S Ag Si S Zn S Ag S S Ag S Zn S Si Ag S S Ag Si S Zn S Ag S S Ag S Zn S Si Ag S S Ag Si S Zn S Ag S Se Hf Se Se Hf Se Se Hf Se Se Hf Se Se Hf Se Se Hf Se Se Hf Se Se Hf Se Se Hf Se Se Hf Se Se Hf Se Se Hf Se Se Hf Se Se Hf Se Se Hf Se Se Hf Se", "substrate_atoms": 48, "positions_from_the_learned_potential_A": [[3.69, 6.22, 7.03], [5.93, 5.83, 7.91], [4.04, 1.84, 7.35], [6.16, 1.88, 8.09], [1.08, 0.06, 7.96], [3.24, 0.03, 8.17], [3.35, 4.12, 8.38], [0.75, 3.83, 8.73], [3.79, 7.84, 10.26], [-0.06, 7.83, 10.31], [0.01, 3.99, 10.73], [4.28, 4.07, 10.8], [3.19, 5.99, 11.51], [0.85, 5.76, 11.56], [3.09, 1.98, 11.57], [0.6, 2.17, 11.7], [3.78, 6.13, 13.78], [6.26, 5.9, 13.91], [4.05, 1.79, 13.94], [6.38, 2.03, 13.95], [1.09, 0.14, 14.7], [3.22, 0.04, 14.8], [3.17, 3.93, 15.01], [0.65, 3.87, 15.18], [3.82, 7.8, 16.83], [-0.06, 7.86, 17.0], [-0.02, 3.97, 17.21], [4.26, 4.07, 17.31], [3.14, 5.96, 18.06], [0.82, 5.72, 18.07], [3.09, 1.98, 18.1], [0.61, 2.2, 18.23], [3.74, 6.1, 20.33], [6.22, 5.98, 20.43], [4.08, 1.81, 20.47], [0.01, 2.07, 20.49], [1.11, 0.17, 21.18], [3.22, 0.05, 21.31], [3.15, 3.88, 21.7], [0.62, 3.94, 21.65], [3.83, 7.77, 23.35], [-0.02, 7.79, 23.51], [0.02, 3.89, 23.73], [4.27, 3.97, 23.98], [2.95, 5.79, 24.03], [0.8, 5.67, 24.62], [2.92, 1.93, 24.52], [0.5, 2.12, 24.71], [4.52, 7.85, 48.97], [5.6, 1.96, 47.44], [3.43, 1.96, 45.92], [4.46, 0.0, 42.82], [5.48, 1.97, 41.3], [3.33, 1.97, 39.77], [4.46, 0.0, 36.7], [5.48, 1.97, 35.17], [3.33, 1.97, 33.64], [4.34, 0.01, 30.54], [5.39, 1.97, 29.04], [3.22, 1.97, 27.45], [4.55, 3.92, 48.97], [5.56, 5.89, 47.44], [3.4, 5.89, 45.92], [4.42, 3.93, 42.82], [5.45, 5.9, 41.3], [3.29, 5.9, 39.77], [4.42, 3.93, 36.7], [5.45, 5.9, 35.17], [3.29, 5.9, 33.64], [4.3, 3.93, 30.54], [5.34, 5.9, 29.04], [3.19, 5.91, 27.45], [1.33, 5.88, 48.97], [2.35, 7.86, 47.44], [0.18, 7.86, 45.92], [1.21, 5.89, 42.82], [2.3, 0.0, 41.3], [0.14, 0.01, 39.77], [1.21, 5.89, 36.7], [2.3, 0.0, 35.17], [0.14, 0.01, 33.64], [1.12, 5.9, 30.54], [2.18, 0.0, 29.0], [0.02, 0.01, 27.49], [1.36, 1.96, 48.97], [2.38, 3.93, 47.44], [0.21, 3.93, 45.92], [1.24, 1.97, 42.82], [2.26, 3.93, 41.3], [0.11, 3.94, 39.77], [1.24, 1.97, 36.7], [2.26, 3.93, 35.17], [0.11, 3.94, 33.64], [1.15, 1.97, 30.53], [2.15, 3.95, 29.0], [-0.02, 3.95, 27.53]], "relaxed_positions_A": [[3.69, 6.22, 7.03], [5.93, 5.83, 7.91], [4.04, 1.84, 7.35], [6.16, 1.88, 8.09], [1.08, 0.06, 7.96], [3.24, 0.03, 8.17], [3.35, 4.12, 8.38], [0.75, 3.83, 8.73], [3.79, 7.84, 10.26], [-0.06, 7.83, 10.31], [0.01, 3.99, 10.73], [4.28, 4.07, 10.8], [3.19, 5.99, 11.51], [0.85, 5.76, 11.56], [3.09, 1.98, 11.57], [0.6, 2.17, 11.7], [3.78, 6.13, 13.78], [6.26, 5.9, 13.91], [4.05, 1.79, 13.94], [6.38, 2.03, 13.95], [1.09, 0.14, 14.7], [3.22, 0.04, 14.8], [3.17, 3.93, 15.01], [0.65, 3.87, 15.18], [3.82, 7.8, 16.83], [-0.06, 7.86, 17.0], [-0.02, 3.97, 17.21], [4.26, 4.07, 17.31], [3.14, 5.96, 18.06], [0.82, 5.72, 18.07], [3.09, 1.98, 18.1], [0.61, 2.2, 18.23], [3.75, 6.12, 20.33], [6.22, 5.97, 20.42], [4.06, 1.82, 20.48], [-0.0, 2.07, 20.48], [1.1, 0.17, 21.2], [3.22, 0.06, 21.31], [3.16, 3.91, 21.67], [0.62, 3.93, 21.66], [3.83, 7.77, 23.35], [-0.02, 7.78, 23.52], [0.02, 3.88, 23.72], [4.27, 3.97, 23.99], [2.95, 5.79, 23.98], [0.8, 5.66, 24.63], [2.91, 1.93, 24.5], [0.49, 2.12, 24.73], [4.52, 7.84, 48.98], [5.6, 1.96, 47.45], [3.44, 1.96, 45.93], [4.46, -0.01, 42.83], [5.49, 1.96, 41.3], [3.33, 1.97, 39.78], [4.46, -0.01, 36.7], [5.49, 1.96, 35.18], [3.33, 1.97, 33.65], [4.34, 0.01, 30.56], [5.38, 1.97, 29.04], [3.22, 1.97, 27.46], [4.56, 3.91, 48.98], [5.57, 5.88, 47.45], [3.41, 5.88, 45.93], [4.43, 3.92, 42.83], [5.46, 5.89, 41.3], [3.3, 5.9, 39.78], [4.43, 3.92, 36.7], [5.46, 5.89, 35.18], [3.3, 5.9, 33.65], [4.3, 3.93, 30.56], [5.35, 5.9, 29.04], [3.19, 5.9, 27.47], [1.34, 5.88, 48.98], [2.35, 7.85, 47.45], [0.19, 7.85, 45.93], [1.21, 5.89, 42.83], [2.3, -0.0, 41.3], [0.15, 0.0, 39.78], [1.21, 5.89, 36.7], [2.3, -0.0, 35.18], [0.15, 0.0, 33.65], [1.12, 5.9, 30.55], [2.19, 0.0, 29.01], [0.01, 0.0, 27.5], [1.37, 1.95, 48.98], [2.38, 3.92, 47.45], [0.22, 3.92, 45.93], [1.25, 1.96, 42.83], [2.27, 3.92, 41.3], [0.12, 3.93, 39.78], [1.25, 1.96, 36.7], [2.27, 3.92, 35.18], [0.12, 3.93, 33.65], [1.15, 1.96, 30.55], [2.15, 3.94, 29.01], [-0.02, 3.94, 27.54]], "largest_force_eV_per_A": 0.035}, "run_times": ["structure search with the learned potential PET-MAD and D3 (96 atoms): 146 s on 16 vCPUs (AMD EPYC).", "r²SCAN+rVV10 potentials and edges of a bulk crystal in our DFT code, 2 runs (3 to 16 atoms): 3 to 14 s each on 16 vCPUs (AMD EPYC).", "HSE06 band edges of a bulk crystal in our DFT code, 2 runs (3 to 16 atoms): 6 to 9 s each on 16 vCPUs (AMD EPYC).", "r²SCAN+rVV10 relaxation of a slab in our DFT code, 3 runs (48 to 96 atoms): 28 to 180 s each on 16 vCPUs (Intel Xeon).", "r²SCAN+rVV10 single point of a slab in our DFT code, 3 runs (48 to 96 atoms): 43 to 257 s each on 16 vCPUs (Intel Xeon)."]}